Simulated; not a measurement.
{"series": "Wet etching by HF₂⁻, with 3 further water molecules: M(OH)₃–NHM(OH)₃", "what_changes": "the element M", "about": "These values are gathered from the members' own records, and the series may have further members that aren't given here. A pair of members is compared in the methods that have both. The methods disagree on it if two put it in opposite orders, each by more than any stated margin, and it's otherwise too close to tell if one is within that margin. Signs are counted likewise. A percentage is null where the mean size is within the margin. Agreement between methods doesn't show that they're right.", "quantities": [{"quantity": "the free-energy barrier at 25 °C, in kJ/mol, as the largest rise from the separate reactants, their complex or an intermediate", "methods_and_checks": ["Each cluster is a free molecule, whose name gives the bond that breaks after a dash, or as atoms 1 and 2 of its SMILES, and one step's rate isn't a film's etch rate. The functionals' values are def2-TZVPD single points by PySCF 2.15.1, in SMD water unless another continuum is named, on B3LYP-D4's structures, which a learned potential proposed, and with B3LYP-D4's vibrations. Any CCSD(T) is Psi4 1.11's DLPNO, with MP2's correction to the basis limit and ωB97M-V's solvation. The separate reactants are the cluster alone, and the etchant with its waters, each at 1 mol/L but for water, which is pure. Every method's barrier is along the path whose top is the lowest found by ωB97M-V, though it may start from a minimum beside that path, and every method's highest free energy is on that same path, which needn't be the lowest by the other methods. These calculations missed their check against measurements. ωB97M-V's barriers are 13 kJ/mol (17%) off on average for molecules in water, and order 49 of 53 clearly different pairs rightly, but its differences are about as far off as the measured ones are large. Against films' etch rates it's 27 kJ/mol (30%) off for Si, Ge and their compounds, and 44 (54%) too low for metals' oxides. It orders only 24 of 35 clear pairs of films rightly, and wrongly makes nitride faster than silica in dilute HF, and Ge slower than Si in H₂O₂.", {"for": ["Sn(OH)₃–NHSn(OH)₃", "Ti(OH)₃–NHTi(OH)₃", "Zr(OH)₃–NHZr(OH)₃", "Hf(OH)₃–NHHf(OH)₃"], "about": "A metal starts with at most four neighbours here, fewer than it has in many solids, and so may react far more easily than its film. Its levels include its uptake of water, which is taken to be fast, so they aren't like for like with a nonmetal's. It can take up only the case's own few waters, which it shares with any second metal, so it may still have too few."}], "members": [{"member": "Si(OH)₃–NHSi(OH)₃", "note": "Associative.", "ωB97M-V": 54.0, "PBE0-D3(BJ)": 51.7, "r²SCAN-D4": 42.8, "LC-ωPBE-D3(BJ)": 59.5, "ωB97M-V in C-PCM": 51.7}, {"member": "Ge(OH)₃–NHGe(OH)₃", "note": "Associative.", "ωB97M-V": 32.6, "PBE0-D3(BJ)": 28.0, "r²SCAN-D4": 27.8, "LC-ωPBE-D3(BJ)": 37.9, "ωB97M-V in C-PCM": 38.4}, {"member": "Sn(OH)₃–NHSn(OH)₃", "note": "Binding first.", "ωB97M-V": 71.2, "PBE0-D3(BJ)": 70.7, "r²SCAN-D4": 75.3, "LC-ωPBE-D3(BJ)": 75.6, "ωB97M-V in C-PCM": 73.2}, {"member": "Ti(OH)₃–NHTi(OH)₃", "note": "Binding first. The cluster's form has NH₂(Ti)(Ti) and O(Ti) in place of the named form's NH(Ti)(Ti) and OH(Ti), since none was found that is clearly lower by ωB97M-V.", "ωB97M-V": 17.3, "PBE0-D3(BJ)": 12.3, "r²SCAN-D4": 9.4, "LC-ωPBE-D3(BJ)": 21.8, "ωB97M-V in C-PCM": 17.9}, {"member": "Zr(OH)₃–NHZr(OH)₃", "note": "Binding first. The cluster's form has NH₂(Zr)(Zr) and O(Zr) in place of the named form's NH(Zr)(Zr) and OH(Zr), since none was found that is clearly lower by ωB97M-V.", "ωB97M-V": 65.0, "PBE0-D3(BJ)": 61.3, "r²SCAN-D4": 61.4, "LC-ωPBE-D3(BJ)": 71.7, "ωB97M-V in C-PCM": 76.3}, {"member": "Hf(OH)₃–NHHf(OH)₃", "note": "Binding first. Its record lists a doubt.", "ωB97M-V": 65.3, "PBE0-D3(BJ)": 59.9, "r²SCAN-D4": 59.6, "LC-ωPBE-D3(BJ)": 70.3, "ωB97M-V in C-PCM": 64.8}], "agreement": {"margin": 4.0, "all methods": {"on_each_member's_sign": {"agree": 6, "disagree": 0}, "on_each_pair's_order": {"agree": 13, "disagree": 0, "too_close_to_tell": 2}}, "PBE0-D3(BJ) against ωB97M-V": {"on_each_member's_sign": {"agree": 6, "disagree": 0}, "on_each_pair's_order": {"agree": 14, "disagree": 0, "too_close_to_tell": 1}, "mean_difference": -3.58, "mean_absolute_difference_as_percent_of_the_mean_size": 7.0, "mean_absolute_difference_in_changes_between_members_as_percent_of_their_mean_size": 8.8}, "r²SCAN-D4 against ωB97M-V": {"on_each_member's_sign": {"agree": 6, "disagree": 0}, "on_each_pair's_order": {"agree": 14, "disagree": 0, "too_close_to_tell": 1}, "mean_difference": -4.85, "mean_absolute_difference_as_percent_of_the_mean_size": 12.2, "mean_absolute_difference_in_changes_between_members_as_percent_of_their_mean_size": 23.9}, "LC-ωPBE-D3(BJ) against ωB97M-V": {"on_each_member's_sign": {"agree": 6, "disagree": 0}, "on_each_pair's_order": {"agree": 13, "disagree": 0, "too_close_to_tell": 2}, "mean_difference": 5.23, "mean_absolute_difference_as_percent_of_the_mean_size": 10.3, "mean_absolute_difference_in_changes_between_members_as_percent_of_their_mean_size": 3.9}, "ωB97M-V in C-PCM against ωB97M-V": {"on_each_member's_sign": {"agree": 6, "disagree": 0}, "on_each_pair's_order": {"agree": 13, "disagree": 0, "too_close_to_tell": 2}, "mean_difference": 2.82, "mean_absolute_difference_as_percent_of_the_mean_size": 7.4, "mean_absolute_difference_in_changes_between_members_as_percent_of_their_mean_size": 23.3}}}, {"quantity": "the path's highest free energy above the separate reactants at 25 °C, in kJ/mol", "methods_and_checks": ["Each cluster is a free molecule, whose name gives the bond that breaks after a dash, or as atoms 1 and 2 of its SMILES, and one step's rate isn't a film's etch rate. The functionals' values are def2-TZVPD single points by PySCF 2.15.1, in SMD water unless another continuum is named, on B3LYP-D4's structures, which a learned potential proposed, and with B3LYP-D4's vibrations. Any CCSD(T) is Psi4 1.11's DLPNO, with MP2's correction to the basis limit and ωB97M-V's solvation. The separate reactants are the cluster alone, and the etchant with its waters, each at 1 mol/L but for water, which is pure. Every method's barrier is along the path whose top is the lowest found by ωB97M-V, though it may start from a minimum beside that path, and every method's highest free energy is on that same path, which needn't be the lowest by the other methods. These calculations missed their check against measurements. ωB97M-V's barriers are 13 kJ/mol (17%) off on average for molecules in water, and order 49 of 53 clearly different pairs rightly, but its differences are about as far off as the measured ones are large. Against films' etch rates it's 27 kJ/mol (30%) off for Si, Ge and their compounds, and 44 (54%) too low for metals' oxides. It orders only 24 of 35 clear pairs of films rightly, and wrongly makes nitride faster than silica in dilute HF, and Ge slower than Si in H₂O₂.", {"for": ["Sn(OH)₃–NHSn(OH)₃", "Ti(OH)₃–NHTi(OH)₃", "Zr(OH)₃–NHZr(OH)₃", "Hf(OH)₃–NHHf(OH)₃"], "about": "A metal starts with at most four neighbours here, fewer than it has in many solids, and so may react far more easily than its film. Its levels include its uptake of water, which is taken to be fast, so they aren't like for like with a nonmetal's. It can take up only the case's own few waters, which it shares with any second metal, so it may still have too few."}], "members": [{"member": "Si(OH)₃–NHSi(OH)₃", "ωB97M-V": 54.0, "PBE0-D3(BJ)": 51.7, "r²SCAN-D4": 38.1, "LC-ωPBE-D3(BJ)": 59.5, "ωB97M-V in C-PCM": 51.7}, {"member": "Ge(OH)₃–NHGe(OH)₃", "ωB97M-V": 32.6, "PBE0-D3(BJ)": 28.0, "r²SCAN-D4": 17.0, "LC-ωPBE-D3(BJ)": 37.9, "ωB97M-V in C-PCM": 38.4}, {"member": "Sn(OH)₃–NHSn(OH)₃", "ωB97M-V": -77.2, "PBE0-D3(BJ)": -58.6, "r²SCAN-D4": -96.1, "LC-ωPBE-D3(BJ)": -63.8, "ωB97M-V in C-PCM": -96.2}, {"member": "Ti(OH)₃–NHTi(OH)₃", "ωB97M-V": -14.1, "PBE0-D3(BJ)": 7.2, "r²SCAN-D4": -20.7, "LC-ωPBE-D3(BJ)": -1.3, "ωB97M-V in C-PCM": -31.9}, {"member": "Zr(OH)₃–NHZr(OH)₃", "ωB97M-V": -107.3, "PBE0-D3(BJ)": -82.7, "r²SCAN-D4": -107.9, "LC-ωPBE-D3(BJ)": -101.6, "ωB97M-V in C-PCM": -157.8}, {"member": "Hf(OH)₃–NHHf(OH)₃", "ωB97M-V": -126.7, "PBE0-D3(BJ)": -102.8, "r²SCAN-D4": -128.7, "LC-ωPBE-D3(BJ)": -126.5, "ωB97M-V in C-PCM": -164.9}], "agreement": {"margin": 4.0, "all methods": {"on_each_member's_sign": {"agree": 5, "disagree": 1}, "on_each_pair's_order": {"agree": 15, "disagree": 0}}, "PBE0-D3(BJ) against ωB97M-V": {"on_each_member's_sign": {"agree": 5, "disagree": 1}, "on_each_pair's_order": {"agree": 15, "disagree": 0}, "mean_difference": 13.6, "mean_absolute_difference_as_percent_of_the_mean_size": 23.1, "mean_absolute_difference_in_changes_between_members_as_percent_of_their_mean_size": 16.4}, "r²SCAN-D4 against ωB97M-V": {"on_each_member's_sign": {"agree": 6, "disagree": 0}, "on_each_pair's_order": {"agree": 15, "disagree": 0}, "mean_difference": -9.93, "mean_absolute_difference_as_percent_of_the_mean_size": 14.5, "mean_absolute_difference_in_changes_between_members_as_percent_of_their_mean_size": 10.3}, "LC-ωPBE-D3(BJ) against ωB97M-V": {"on_each_member's_sign": {"agree": 5, "disagree": 0, "too_close_to_tell": 1}, "on_each_pair's_order": {"agree": 15, "disagree": 0}, "mean_difference": 7.15, "mean_absolute_difference_as_percent_of_the_mean_size": 10.4, "mean_absolute_difference_in_changes_between_members_as_percent_of_their_mean_size": 6.4}, "ωB97M-V in C-PCM against ωB97M-V": {"on_each_member's_sign": {"agree": 6, "disagree": 0}, "on_each_pair's_order": {"agree": 15, "disagree": 0}, "mean_difference": -20.3, "mean_absolute_difference_as_percent_of_the_mean_size": 32.4, "mean_absolute_difference_in_changes_between_members_as_percent_of_their_mean_size": 28.2}}}]}